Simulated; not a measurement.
{"formula": "RaBiO3", "space_group": "C2/m", "property": "effective masses", "method": {"name": "r²SCAN without spin–orbit coupling or phonons, as the bare bands' conductivity masses, averaged over each edge's carriers at 300 K", "program": "The DFT code and BoltzTraP2 26.3.1", "known_error": "Our tests don't cover masses that fail their checks, or that are from a gap under 0.1 eV."}, "notes": ["Carrier masses, by BoltzTraP2 on the DFT code's bands in r²SCAN without spin–orbit coupling, whose gap is 0.10 eV. They are averaged over the carriers in all of a band edge's valleys at 300 K, with one relaxation time. Below, k is in the reciprocal axes of the conventional cell. The figures in these notes are only a guide, and aren't given as values.", "The remaining notes are on the crystal's structure and ground state.", "Nearly all the compounds of Ra from which the hull is built are copies of like elements' compounds, so a missing competing phase is likelier than usual."], "caution": "Some of these results are doubtful; see the notes after them.", "structure": {"cell": {"a": 10.784, "b": 6.224, "c": 6.249, "beta": 125.35}, "sites": [["Ra", "4i", 0.2497, 0, 0.7484], ["Bi", "2a", 0, 0, 0], ["Bi", "2d", 0, 0.5, 0.5], ["O", "4i", 0.2593, 0, 0.2203], ["O", "8j", 0.0203, 0.2585, 0.2801]], "relaxed_in": "r²SCAN", "starting_structure": "a guess, made by putting other elements into another crystal's structure, with its cell estimated from like compounds, by learned potentials and a fit to DFT's volumes"}, "values": {"electron_mass_mₑ": null, "hole_mass_mₑ": null}, "ground_state": {"method": "r²SCAN", "program": "dft", "energy_above_hull_meV_per_atom": 0, "magnetic_order": "none"}, "notes_on_the_results": {"notes": ["Electrons, whose edge lies at the zone-boundary point k = (0, 0, 0.5): 0.16 mₑ at 13° from c, 0.22 at 13° from the normal to the bc plane and 0.29 along b, with a harmonic mean of 0.21. Their density-of-states mass, with all bands and valleys, is 0.34 mₑ. At the edge's own wavevector, the next band lies 4.98 eV higher. Among the states within 0.1 eV of the edge, that vertical distance falls to about 4.75 eV.", "Holes, whose edge lies at a point near k = (0.02, 0.5, −0.5): 0.47 mₑ along c, 0.48 along b and 0.96 normal to the bc plane, with a harmonic mean of 0.57. Their density-of-states mass, with all bands and valleys, is 2.87 mₑ. At the edge's own wavevector, the next band lies 1.87 eV lower. Among the states within 0.1 eV of the edge, that vertical distance falls to about 1.46 eV.", "With a gap under 0.1 eV the masses are unsure, since a slight error in the levels could close it, or change a light mass greatly.", "The remaining notes are on the crystal's structure and ground state.", "In r²SCAN, a gap as narrow as this crystal's is often half the real one, or less."]}, "run_times": {"this_property": ["r²SCAN single point with band energies, 2 runs (10 atoms, 5×5×5 k-mesh): 24 s (bands at 1 k-point) and 48 s (bands at 88 k-points) on 4 vCPUs (Intel Xeon).", "r²SCAN single point with band energies, 4 runs (10 atoms, 5×5×5 k-mesh): from 19 s (bands at 320 k-points) to 31 s (bands at 261 k-points) on 16 vCPUs (Intel Xeon), summing to 98 s.", "BoltzTraP2, band interpolation and Boltzmann transport (10 atoms, 2 bands, 586 irreducible k-points): 7 s on 4 vCPUs (AMD EPYC).", "Together these used 31 vCPU-minutes."]}}